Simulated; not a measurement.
{"series": "Adsorption of CO on hydroxylated (0001) faces of semiconductors", "what_changes": "the compound", "about": "These values are gathered from the members' own records, and the series may have further members that aren't given here. A pair of members is compared in the methods that have both. The methods disagree on it if two put it in opposite orders, each by more than any stated margin, and it's otherwise too close to tell if one is within that margin. Signs are counted likewise. A percentage is null where the mean size is within the margin. Agreement between methods doesn't show that they're right.", "quantities": [{"quantity": "adsorption energy, in eV", "methods_and_checks": ["Plane-wave PAW DFT, with one adsorbate in a periodic slab's cell. A learned potential proposed the poses, r²SCAN+rVV10 relaxed the best, and the other functionals took its lowest structure, which they relaxed again on metals and left as it was elsewhere, so another form may be lower in them. Each value is for the lowest structure found in which the adsorbate stays whole, counted from the clean slab and the free adsorbate, and is negative for binding. A member that reacted in every start, or in effect in its lowest structure, is missing. Reactions weren't searched for and no barrier was calculated, so a member with no remark on a lower product may be only metastable too. Members can also differ in their cell, as each one's coverage shows, and unlike surfaces in their slab's thickness and in how fully they're ended."], "members": [{"member": "4H-SiC(0001), with one OH on each top Si atom", "note": "1.0 per nm²; no bond to the surface; its class is unchecked against measurements", "r²SCAN+rVV10": -0.14, "rev-vdW-DF2": -0.12, "RPBE-D3": -0.13, "HSE06-D3": -0.15, "ωB97M-V": -0.14}, {"member": "AlN(0001), with OH on three in four of the top Al atoms and H₂O on the rest", "note": "1.0 per nm²; no bond to the surface; counted from a metastable form of the clean slab; its class is unchecked against measurements", "r²SCAN+rVV10": -0.17, "rev-vdW-DF2": -0.15, "RPBE-D3": -0.14, "HSE06-D3": -0.18, "ωB97M-V": -0.15}, {"member": "GaN(0001), with OH on three in four of the top Ga atoms and H₂O on the rest", "note": "1.0 per nm²; no bond to the surface; counted from a metastable form of the clean slab; the search also met a lower product of a reaction, at -1.07 eV in r²SCAN+rVV10; its class is unchecked against measurements", "r²SCAN+rVV10": -0.2, "rev-vdW-DF2": -0.18, "RPBE-D3": -0.18, "HSE06-D3": -0.21, "ωB97M-V": -0.17}, {"member": "hydroxylated wurtzite ZnO(0001), with 5.6 bridging OH per nm²", "note": "0.9 per nm²; C bonded to the surface's O at 1.30 Å, hydrogen-bonded, with 5 Zn–O and 1 O–H bonds of the slab opened; its class is unchecked against measurements", "r²SCAN+rVV10": -0.89, "rev-vdW-DF2": -0.86, "RPBE-D3": -0.72, "HSE06-D3": -0.9, "ωB97M-V": -0.4}], "agreement": {"margin": 0.05, "all methods": {"on_each_member's_sign": {"agree": 4, "disagree": 0}, "on_each_pair's_order": {"agree": 3, "disagree": 0, "too_close_to_tell": 3}}, "rev-vdW-DF2 against r²SCAN+rVV10": {"on_each_member's_sign": {"agree": 4, "disagree": 0}, "on_each_pair's_order": {"agree": 4, "disagree": 0, "too_close_to_tell": 2}, "mean_difference": 0.0225, "mean_absolute_difference_as_percent_of_the_mean_size": 6.4, "mean_absolute_difference_in_changes_between_members_as_percent_of_their_mean_size": 1.3}, "RPBE-D3 against r²SCAN+rVV10": {"on_each_member's_sign": {"agree": 4, "disagree": 0}, "on_each_pair's_order": {"agree": 3, "disagree": 0, "too_close_to_tell": 3}, "mean_difference": 0.0575, "mean_absolute_difference_as_percent_of_the_mean_size": 16.4, "mean_absolute_difference_in_changes_between_members_as_percent_of_their_mean_size": 21.5}, "HSE06-D3 against r²SCAN+rVV10": {"on_each_member's_sign": {"agree": 4, "disagree": 0}, "on_each_pair's_order": {"agree": 4, "disagree": 0, "too_close_to_tell": 2}, "mean_difference": -0.01, "mean_absolute_difference_as_percent_of_the_mean_size": 2.9, "mean_absolute_difference_in_changes_between_members_as_percent_of_their_mean_size": 0.0}, "ωB97M-V against r²SCAN+rVV10": {"on_each_member's_sign": {"agree": 4, "disagree": 0}, "on_each_pair's_order": {"agree": 3, "disagree": 0, "too_close_to_tell": 3}, "mean_difference": 0.135, "mean_absolute_difference_as_percent_of_the_mean_size": 38.6, "mean_absolute_difference_in_changes_between_members_as_percent_of_their_mean_size": 64.9}}}]}